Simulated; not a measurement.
{"material": "Cmc2₁ MoP₂(010) on P4₂/nmc HfO₂(001)", "family": "metals on semiconductors and insulators", "design": {"substrate": "HfO2 P4_2/nmc", "film": "MoP2", "fit": 1}, "method": "One abrupt interface between two stoichiometric slabs in vacuum, at 0 K, with the film strained to the substrate. Indices are on the axes of each space group's standard setting. Each crystal was relaxed beforehand in r²SCAN+rVV10 in VASP. The learned potential PET-MAD ranked its faces and endings, and with D3 chose the arrangement, and but for magnetic metals and some other magnets set the film's thinning and inner displacements and each slab's far face, which DFT holds as they are. r²SCAN+rVV10 in our DFT code (PAW, 480 eV, dipole correction) relaxed up to 6 Å on each side of the interface, and the same atoms of each slab alone, for up to three pairs of endings. The values are those of the pair with the highest work of separation less the cost of its two cuts, which is the potential's less what the bare slabs gain in DFT. Band edges are those of the unstrained bulk crystals in HSE06, plus any spin–orbit shift from r²SCAN in VASP, lined up by the atoms' potentials in each slab's middle, and followed to the interface along any field there.", "check_against_measurements": {"summary": "The barriers were compared with published measurements on 249 pairs, whatever face was measured and with a pair's two barriers related by its measured gap, and were 0.45 eV off for electrons and 0.53 for holes (root mean square), with the largest misses on wide gaps. Their differences between two substrates under one metal beat predicting none, though for electrons only narrowly without the gaps of over 5 eV, but those between two metals on one substrate didn't: they were 0.44 eV off against 0.38, though 70% of those measured at 0.2 eV or more had the right sign. The works were compared with those of 62 pairs, mostly from liquid drops on ceramics or glass and then raised by 28% (the median by which the solid metals' calculated surface energies exceed their liquids' measured surface tensions), and were 0.76 J/m² too high on average, most of all on nitrides, SiC and diamond, and their differences were worse than predicting none (1.04 against 0.54 J/m²). The dipole is unchecked. Where two metals' barriers were calculated to differ by 0.65 eV or more, the measured difference was typically a third of that, so a ranking of metals is the calculation's, and may not hold in real contacts. The 25 electron barriers that were calculated at 0.6 eV or less, with 1.5 eV or more for holes, were 0.5 eV too low on average. About a fifth of the library was added after this comparison: most of its magnets, ordered alloys and semimetals, every crystal of over 24 atoms, and those with Pr, Nd or a noble gas. Eleven electron barriers with those metals, seven of them Cr's, were then 0.77 eV off, or 0.43 without Cr on BN, which was 2.2 eV too low. Three more were stopped unfinished.", "properties": {"electron barrier": {"bar": "missed, with an error in a change of substrate of 0.63 eV, against a bar of 0.40 and 1.31 for predicting no change", "least_change_taken_as_resolved": "0.65 eV"}, "hole barrier": {"bar": "missed, with an error in a change of substrate of 0.80 eV, against a bar of 0.40 and 1.71 for predicting no change", "least_change_taken_as_resolved": "0.8 eV"}}, "failed": {"a barrier's change between two metals on one substrate": "an error of 0.44 eV, against a bar of 0.40 and 0.38 for predicting no change", "work of separation": "an error in a change of 1.04 J/m², against a bar of 0.45 and 0.54 for predicting no change"}}, "known_limit": "Against measurements of liquid metals on crystals with a gap, this method's works of separation did worse than predicting no change. They are those of ideal, clean faces, and can be many times the measured ones, above all on diamond, SiC and nitrides.", "warnings": ["Nothing tests how far the two crystals would react in time, or whether this interface could be grown. Other faces, endings or oxygen contents can give very different values."], "caution": "Some of these results are doubtful; see the notes after them.", "substrate": {"formula": "HfO2", "space_group": "P4_2/nmc", "lattice_lengths_A": [3.564, 3.564, 5.152], "face": "(001)", "cells_in_the_ending": 1, "outer_planes_before_relaxing": "O, Hf at 1.0 Å, O at 2.1 Å, O at 2.6 Å", "on_the_relaxed_bare_face": "each element's outermost atom lies at a depth of 0.0 Å for O and 0.9 Å for Hf", "hse06_gap_eV": 6.3, "r2scan_rvv10_gap_without_spin_orbit_coupling_eV": 5.16, "spin_orbit_coupling_included": true, "bare_ionisation_energy_eV": 9.05, "bare_electron_affinity_eV": 2.75}, "film": {"formula": "MoP2", "space_group": "Cmc2_1", "lattice_lengths_A": [3.156, 11.183, 4.99], "face": "(010)", "cells_in_the_ending": 1, "outer_planes_before_relaxing": "P, MoP at 1.3 Å", "on_the_relaxed_bare_face": "each element's outermost atom lies at a depth of 0.0 Å for P and 1.4 Å for Mo", "note": "The lattice lengths are the unstrained crystal's, and the bare levels the strained film's.", "bare_work_function_eV": 5.01}, "fit": "5 cells of MoP₂(010) on 6 of HfO₂(001), with [201] along [120], in 76.2 Å² and 216 atoms; the film is strained by +1.0% and −4.2% in the plane and +0.9% along its normal", "values": {"electron_barrier_eV": 1.5, "hole_barrier_eV": 4.8, "work_of_separation_J_per_m2": 0.83, "shortest_distance_across_A": 1.64, "interface_dipole_eV": 0.76}, "standard_errors": {}, "definitions": {"electron_barrier_eV": "The substrate's conduction edge less the Fermi level.", "hole_barrier_eV": "The Fermi level less the substrate's valence edge.", "work_of_separation_J_per_m2": "The energy to part the interface into two relaxed slabs, with the film still strained.", "shortest_distance_across_A": "The shortest distance between an atom of the substrate and one of the film.", "interface_dipole_eV": "How far joining raises the film's levels against the substrate's, from where a common vacuum level puts them."}, "search": ["the learned potential PET-MAD, with D3's dispersion, relaxed 32 placings, and has a work of separation of 0.93 J/m² for this one", "HfO₂ ends, before relaxing and in one cell of its face, in O, Hf at 1.0 Å, O at 2.1 Å, O at 2.6 Å", "MoP₂ ends, before relaxing and in one cell of its face, in P, MoP at 1.3 Å"], "other_endings": [], "bonding": "shortest distance across 1.64 Å (P–O, the film's atom first); contacts within 1.17 times their covalent radii and 0.7 Å of both atoms' shortest: P–O 1.3 per nm² at 1.64 Å, Mo–O 2.6 per nm² at 2.30–2.51 Å, P–Hf 6.6 per nm² at 2.60–3.29 Å", "structure": {"cell_A": [[3.564, 7.128, 0.0], [-7.128, 7.128, 0.0], [0.0, 0.0, 48.0]], "symbols": "O Hf O O Hf O O Hf O O Hf O O Hf O O Hf O O Hf O O Hf O O Hf O O Hf O O Hf O O Hf O O Hf O O Hf O O Hf O O Hf O O Hf O O Hf O O Hf O O Hf O O Hf O O Hf O O Hf O O Hf O O Hf O O Hf O O Hf O O Hf O O Hf O O Hf O O Hf O O Hf O O Hf O O Hf O O Hf O O Hf O O Hf O O Hf O O Hf O O Hf O O Hf O O Hf O P Mo P P Mo P P Mo P P Mo P P Mo P P Mo P P Mo P P Mo P P Mo P P Mo P P Mo P P Mo P P Mo P P Mo P P Mo P P Mo P P Mo P P Mo P P Mo P P Mo P P Mo P P Mo P P Mo P P Mo P P Mo P P Mo P P Mo P P Mo P P Mo P P Mo P", "substrate_atoms": 126, "positions_from_the_learned_potential_A": [[-1.81, 3.57, 6.63], [-1.8, 5.35, 7.57], [-3.59, 5.36, 8.5], [-1.8, 3.57, 9.24], [-0.02, 10.69, 10.21], [-3.57, 5.35, 11.21], [-1.78, 3.56, 11.8], [-1.78, 5.35, 12.82], [-3.56, 5.35, 13.86], [-1.78, 3.56, 14.36], [-3.56, 3.56, 15.39], [-3.56, 5.35, 16.43], [-1.78, 3.56, 16.93], [-1.78, 5.35, 17.97], [-3.58, 5.36, 19.0], [-1.83, 3.55, 19.47], [-3.54, 3.57, 20.56], [-3.66, 5.36, 21.49], [-1.75, 3.65, 22.04], [-0.98, 5.07, 23.39], [-3.53, 5.03, 24.12], [-1.81, 7.14, 6.63], [-1.8, 8.92, 7.57], [-3.59, 8.92, 8.5], [-1.8, 7.14, 9.24], [-3.59, 7.13, 10.21], [-3.57, 8.91, 11.21], [-1.78, 7.13, 11.8], [-1.78, 8.91, 12.82], [-3.56, 8.91, 13.86], [-1.78, 7.13, 14.36], [-3.56, 7.13, 15.39], [-3.56, 8.91, 16.43], [-1.78, 7.13, 16.93], [-1.78, 8.91, 17.97], [-3.57, 8.78, 18.98], [-1.75, 7.01, 19.66], [-3.66, 7.09, 20.41], [-3.36, 8.81, 21.51], [-1.36, 6.9, 22.41], [-1.84, 8.74, 23.08], [-3.48, 8.19, 24.07], [-1.81, 10.7, 6.63], [-1.8, 12.48, 7.57], [-3.59, 12.48, 8.5], [-1.8, 10.7, 9.24], [-3.59, 10.69, 10.21], [-3.57, 12.48, 11.21], [-1.78, 10.69, 11.8], [-5.35, 5.35, 12.82], [-3.56, 12.47, 13.86], [-1.78, 10.69, 14.36], [-3.56, 10.69, 15.39], [-3.56, 12.47, 16.43], [-1.78, 10.69, 16.93], [-5.35, 5.35, 17.97], [-3.56, 12.15, 18.93], [-1.71, 10.55, 19.55], [-3.5, 10.74, 20.56], [-3.39, 12.62, 21.49], [-1.79, 10.65, 22.18], [-5.19, 5.36, 22.92], [-3.11, 13.14, 24.13], [-5.37, 7.14, 6.63], [-5.37, 8.92, 7.57], [-0.02, 1.79, 8.5], [-5.37, 7.14, 9.24], [3.54, 7.13, 10.21], [-0.0, 1.78, 11.21], [-5.34, 7.13, 11.8], [-5.35, 8.91, 12.82], [0.0, 1.78, 13.86], [-5.35, 7.13, 14.36], [0.0, 0.0, 15.39], [0.0, 1.78, 16.43], [-5.35, 7.13, 16.93], [-5.35, 8.91, 17.97], [-0.04, 1.8, 19.11], [-5.47, 7.07, 19.47], [0.03, 0.27, 20.69], [0.3, 2.02, 21.8], [-5.25, 7.21, 22.03], [-5.02, 8.94, 23.05], [-1.34, 3.39, 24.56], [1.76, 3.57, 6.63], [1.76, 5.35, 7.57], [-0.02, 5.36, 8.5], [1.76, 3.57, 9.24], [-0.02, 3.56, 10.21], [-0.0, 5.35, 11.21], [-5.34, 10.69, 11.8], [1.78, 5.35, 12.82], [-0.0, 5.35, 13.86], [1.78, 3.56, 14.36], [0.0, 3.56, 15.39], [-0.0, 5.35, 16.43], [1.78, 3.56, 16.93], [1.78, 5.35, 17.97], [0.02, 5.28, 19.07], [-5.34, 10.53, 19.69], [-0.07, 3.6, 20.5], [0.39, 5.23, 21.69], [-4.64, 10.77, 22.46], [2.31, 5.57, 23.17], [0.81, 5.02, 24.29], [1.76, 7.14, 6.63], [1.76, 8.92, 7.57], [-0.02, 8.92, 8.5], [1.76, 7.14, 9.24], [-0.02, 7.13, 10.21], [-0.0, 8.91, 11.21], [1.78, 7.13, 11.8], [1.78, 8.91, 12.82], [0.0, 8.91, 13.86], [1.78, 7.13, 14.36], [0.0, 7.13, 15.39], [0.0, 8.91, 16.43], [1.78, 7.13, 16.93], [1.78, 8.91, 17.97], [0.04, 8.72, 19.04], [1.88, 6.99, 19.64], [0.04, 7.08, 20.62], [0.01, 8.92, 21.64], [1.97, 7.37, 22.28], [1.43, 9.14, 23.29], [-0.3, 9.13, 24.3], [-2.17, 8.68, 41.37], [-1.32, 10.56, 39.95], [-1.45, 7.25, 39.91], [-2.51, 9.37, 38.21], [-0.26, 8.43, 37.98], [-1.06, 6.46, 36.73], [-0.69, 9.29, 35.68], [-2.76, 9.87, 34.44], [-0.01, 7.95, 34.17], [-3.93, 8.66, 32.62], [-1.68, 7.73, 32.35], [0.38, 7.15, 31.11], [-2.12, 8.61, 30.07], [-1.32, 10.58, 28.81], [-1.4, 7.24, 28.61], [-2.51, 9.4, 26.98], [-3.11, 7.04, 26.92], [-1.19, 6.47, 25.61], [2.82, 5.83, 41.37], [0.1, 0.58, 39.95], [-3.59, 11.52, 39.91], [2.48, 6.52, 38.21], [-2.4, 12.71, 37.98], [-3.2, 10.74, 36.73], [-6.4, 6.44, 35.68], [2.23, 7.02, 34.44], [-2.15, 12.23, 34.17], [1.06, 5.81, 32.62], [-3.82, 12.01, 32.35], [-1.76, 11.43, 31.11], [-4.25, 12.86, 30.06], [0.1, 0.59, 28.81], [-3.58, 11.5, 28.56], [2.51, 6.44, 27.01], [1.9, 4.11, 26.77], [-3.12, 10.76, 25.45], [-2.88, 2.98, 41.37], [-2.03, 4.85, 39.95], [1.4, 8.67, 39.91], [-3.23, 3.67, 38.21], [-0.97, 2.73, 37.98], [1.79, 7.89, 36.73], [-1.41, 3.59, 35.68], [-3.47, 4.17, 34.44], [-0.72, 2.25, 34.17], [-1.08, 10.09, 32.62], [1.17, 9.16, 32.35], [-0.34, 1.45, 31.11], [-2.82, 2.86, 30.05], [-2.04, 4.86, 28.83], [1.43, 8.64, 28.53], [-3.18, 3.59, 26.99], [-0.25, 8.39, 26.76], [1.78, 7.77, 25.55], [-5.02, 7.25, 41.37], [-4.17, 9.13, 39.95], [-4.3, 5.82, 39.91], [-5.36, 7.95, 38.21], [-3.11, 7.01, 37.98], [-3.91, 5.04, 36.73], [-3.54, 7.87, 35.68], [-5.61, 8.44, 34.44], [-2.86, 6.53, 34.17], [-6.78, 7.24, 32.62], [-4.54, 6.3, 32.35], [-2.47, 5.73, 31.11], [-4.98, 7.18, 30.08], [-4.19, 9.17, 28.82], [-4.31, 5.8, 28.6], [-5.36, 7.93, 26.97], [-2.36, 12.69, 26.79], [-3.82, 5.16, 25.69], [-0.03, 4.4, 41.37], [0.82, 6.28, 39.95], [0.69, 2.97, 39.91], [-0.37, 5.1, 38.21], [1.88, 4.16, 37.98], [1.08, 2.18, 36.73], [1.45, 5.02, 35.68], [-0.62, 5.59, 34.44], [-5.0, 10.8, 34.17], [-1.79, 4.39, 32.62], [0.45, 3.45, 32.35], [-4.61, 10.0, 31.11], [0.02, 4.29, 30.05], [0.82, 6.29, 28.82], [0.68, 2.94, 28.53], [-0.36, 5.07, 27.02], [-0.96, 2.69, 26.71], [-6.04, 9.29, 25.47]], "relaxed_positions_A": [[-1.81, 3.57, 6.63], [-1.8, 5.35, 7.57], [-3.59, 5.36, 8.5], [-1.8, 3.57, 9.24], [-0.02, 10.69, 10.21], [-3.57, 5.35, 11.21], [-1.78, 3.56, 11.8], [-1.78, 5.35, 12.82], [-3.56, 5.35, 13.86], [-1.78, 3.56, 14.36], [-3.56, 3.56, 15.39], [-3.56, 5.35, 16.43], [-1.78, 3.56, 16.93], [-1.78, 5.35, 17.97], [-3.58, 5.38, 18.96], [-1.85, 3.55, 19.45], [-3.55, 3.56, 20.59], [-3.68, 5.36, 21.47], [-1.76, 3.62, 21.99], [-1.0, 5.05, 23.4], [-3.38, 5.01, 24.04], [-1.81, 7.14, 6.63], [-1.8, 8.92, 7.57], [-3.59, 8.92, 8.5], [-1.8, 7.14, 9.24], [-3.59, 7.13, 10.21], [-3.57, 8.91, 11.21], [-1.78, 7.13, 11.8], [-1.78, 8.91, 12.82], [-3.56, 8.91, 13.86], [-1.78, 7.13, 14.36], [-3.56, 7.13, 15.39], [-3.56, 8.91, 16.43], [-1.78, 7.13, 16.93], [-1.78, 8.91, 17.97], [-3.56, 8.76, 18.94], [-1.74, 6.99, 19.65], [-3.65, 7.08, 20.43], [-3.33, 8.81, 21.48], [-1.37, 6.9, 22.38], [-1.86, 8.74, 23.09], [-3.51, 8.15, 24.02], [-1.81, 10.7, 6.63], [-1.8, 12.48, 7.57], [-3.59, 12.48, 8.5], [-1.8, 10.7, 9.24], [-3.59, 10.69, 10.21], [-3.57, 12.48, 11.21], [-1.78, 10.69, 11.8], [-5.35, 5.35, 12.82], [-3.56, 12.47, 13.86], [-1.78, 10.69, 14.36], [-3.56, 10.69, 15.39], [-3.56, 12.47, 16.43], [-1.78, 10.69, 16.93], [-5.35, 5.35, 17.97], [-3.56, 12.18, 18.92], [-1.71, 10.57, 19.53], [-3.5, 10.75, 20.58], [-3.39, 12.61, 21.46], [-1.78, 10.67, 22.19], [-5.15, 5.36, 22.99], [-3.14, 13.16, 24.07], [-5.37, 7.14, 6.63], [-5.37, 8.92, 7.57], [-0.02, 1.79, 8.5], [-5.37, 7.14, 9.24], [3.54, 7.13, 10.21], [-0.0, 1.78, 11.21], [-5.34, 7.13, 11.8], [-5.35, 8.91, 12.82], [0.0, 1.78, 13.86], [-5.35, 7.13, 14.36], [0.0, 0.0, 15.39], [0.0, 1.78, 16.43], [-5.35, 7.13, 16.93], [-5.35, 8.91, 17.97], [-0.04, 1.81, 19.08], [-5.46, 7.09, 19.46], [0.03, 0.25, 20.69], [0.31, 2.01, 21.75], [-5.24, 7.2, 22.02], [-5.06, 8.93, 23.06], [-1.3, 3.35, 24.51], [1.76, 3.57, 6.63], [1.76, 5.35, 7.57], [-0.02, 5.36, 8.5], [1.76, 3.57, 9.24], [-0.02, 3.56, 10.21], [-0.0, 5.35, 11.21], [-5.34, 10.69, 11.8], [1.78, 5.35, 12.82], [0.0, 5.35, 13.86], [1.78, 3.56, 14.36], [0.0, 3.56, 15.39], [0.0, 5.35, 16.43], [1.78, 3.56, 16.93], [1.78, 5.35, 17.97], [0.02, 5.26, 19.03], [-5.33, 10.53, 19.67], [-0.08, 3.59, 20.49], [0.39, 5.22, 21.65], [-4.64, 10.75, 22.44], [2.3, 5.56, 23.14], [0.81, 5.02, 24.27], [1.76, 7.14, 6.63], [1.76, 8.92, 7.57], [-0.02, 8.92, 8.5], [1.76, 7.14, 9.24], [-0.02, 7.13, 10.21], [-0.0, 8.91, 11.21], [1.78, 7.13, 11.8], [1.78, 8.91, 12.82], [0.0, 8.91, 13.86], [1.78, 7.13, 14.36], [0.0, 7.13, 15.39], [0.0, 8.91, 16.43], [1.78, 7.13, 16.93], [1.78, 8.91, 17.97], [0.03, 8.74, 19.01], [1.87, 7.0, 19.61], [0.04, 7.08, 20.65], [-0.02, 8.92, 21.62], [1.95, 7.37, 22.22], [1.42, 9.13, 23.3], [-0.31, 9.13, 24.29], [-2.16, 8.69, 41.37], [-1.31, 10.56, 39.95], [-1.44, 7.25, 39.9], [-2.5, 9.38, 38.21], [-0.25, 8.44, 37.98], [-1.05, 6.47, 36.73], [-0.68, 9.3, 35.68], [-2.75, 9.88, 34.44], [-0.0, 7.96, 34.17], [-3.92, 8.67, 32.62], [-1.67, 7.74, 32.35], [0.39, 7.16, 31.1], [-2.12, 8.61, 30.06], [-1.31, 10.57, 28.79], [-1.42, 7.26, 28.57], [-2.49, 9.43, 26.97], [-3.12, 7.03, 26.85], [-1.16, 6.45, 25.59], [2.83, 5.83, 41.37], [0.11, 0.58, 39.95], [-3.58, 11.53, 39.9], [2.49, 6.53, 38.21], [-2.39, 12.72, 37.98], [-3.19, 10.75, 36.73], [-6.39, 6.45, 35.68], [2.24, 7.02, 34.44], [-2.14, 12.24, 34.17], [1.07, 5.82, 32.62], [-3.81, 12.01, 32.35], [-1.75, 11.43, 31.1], [-4.24, 12.86, 30.05], [0.11, 0.59, 28.8], [-3.57, 11.52, 28.54], [2.54, 6.44, 27.02], [1.89, 4.11, 26.68], [-3.09, 10.74, 25.4], [-2.87, 2.98, 41.37], [-2.02, 4.86, 39.95], [1.41, 8.68, 39.9], [-3.22, 3.68, 38.21], [-0.96, 2.74, 37.98], [1.8, 7.89, 36.73], [-1.4, 3.6, 35.68], [-3.46, 4.17, 34.44], [-0.71, 2.26, 34.17], [-1.07, 10.1, 32.62], [1.18, 9.16, 32.35], [-0.33, 1.46, 31.1], [-2.81, 2.88, 30.05], [-2.02, 4.86, 28.81], [1.43, 8.67, 28.53], [-3.17, 3.62, 26.97], [-0.22, 8.41, 26.69], [1.83, 7.74, 25.53], [-5.01, 7.26, 41.37], [-4.16, 9.14, 39.95], [-4.29, 5.83, 39.9], [-5.35, 7.95, 38.21], [-3.1, 7.01, 37.98], [-3.9, 5.04, 36.73], [-3.53, 7.87, 35.68], [-5.6, 8.45, 34.44], [-2.85, 6.53, 34.17], [-6.77, 7.24, 32.62], [-4.53, 6.31, 32.35], [-2.46, 5.73, 31.1], [-4.96, 7.18, 30.07], [-4.19, 9.17, 28.79], [-4.28, 5.82, 28.58], [-5.36, 7.95, 26.97], [-2.32, 12.7, 26.72], [-3.76, 5.16, 25.62], [-0.02, 4.41, 41.37], [0.83, 6.29, 39.95], [0.7, 2.98, 39.9], [-0.36, 5.1, 38.21], [1.89, 4.16, 37.98], [1.09, 2.19, 36.73], [1.46, 5.02, 35.68], [-0.61, 5.6, 34.44], [-4.99, 10.81, 34.17], [-1.78, 4.39, 32.62], [0.46, 3.46, 32.35], [-4.6, 10.01, 31.1], [0.03, 4.31, 30.06], [0.82, 6.29, 28.8], [0.7, 2.98, 28.53], [-0.36, 5.07, 27.01], [-0.94, 2.69, 26.68], [-6.06, 9.26, 25.45]], "largest_force_eV_per_A": 0.033}, "notes_on_the_results": {"warnings": ["The joined cell has rearranged, moving an atom of O in HfO₂ by 2.1 Å, and another search could end elsewhere."]}, "run_times": ["structure search with the learned potential PET-MAD and D3 (216 atoms): 670 s on 16 vCPUs (AMD EPYC).", "r²SCAN+rVV10 potentials and edges of a bulk crystal in our DFT code (6 atoms): 4 s on 16 vCPUs (AMD EPYC).", "HSE06 band edges of a bulk crystal in our DFT code (6 atoms): 7 s on 16 vCPUs (AMD EPYC).", "r²SCAN+rVV10 relaxation of a slab in our DFT code, 3 runs (90 to 216 atoms): 180 to 1,656 s each on 16 vCPUs (Intel Xeon).", "r²SCAN+rVV10 single point of a slab in our DFT code (216 atoms): 443 s on 60 vCPUs (Intel Xeon).", "r²SCAN+rVV10 single point of a slab in our DFT code, 2 runs (90 to 126 atoms): 195 to 214 s each on 16 vCPUs (Intel Xeon)."]}